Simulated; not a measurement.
{"formula": "CaBiO(PO4)", "space_group": "P-1", "property": "orbital make-up of the electronic states", "method": {"name": "r²SCAN, with Löwdin's projections of the states", "program": "our DFT code", "known_error": "In our tests on 61 crystals, our DFT code and VASP agreed within 0.05 eV on a centre and 1 point on a share nine times in ten, but another choice of orbitals often changes a share by 10 to 60% of itself, and typically moves a centre by 0.1 eV, or by 0.3 for an early metal's d and 0.7 for a metal's p."}, "notes": ["Our DFT code projects the states on free atoms' orbitals, made orthogonal by Löwdin's method, and our own script averages over energy, so counts and shares are approximate.", "A shell's centre is the mean energy of the middle 80% of its filled states, over all its element's atoms, and its marks are the means around their 10% and 90% points. Its count includes its share of the bonds, so a formally empty shell has one too.", "What a shell has below the lowest energy that is counted, as in the 2s bands of N, O and F, is left out, so its count can be short.", "Energies are from the valence-band top, and states are counted down to −12 eV, or −17 for Bi 6s. A shell may have gaps between its marks, so its centre is a mean and needn't be a level. Weight in a distant band can pull a mark far out, and the centre too.", "The shares of the highest filled and the lowest empty state are means over any states that are degenerate with them. Those within 0.3 eV can differ, since a flatter band nearby can outweigh that state.", "The rest of the states lies in shells that aren't named, such as most elements' outer s, or in no orbital, as between the atoms. Most metals' empty p shells aren't projected on, so their neighbours' counts and shares take in part of that weight.", "The empty d shell of Ca is projected on for the shares, and not for the counts.", "The d shell of Ca is wide enough to take in part of the neighbours' states, so its weight in the filled states can be too high.", "These states are calculated without spin–orbit coupling, which would split Bi 6p.", "The remaining notes are on the crystal's structure and ground state.", "With spin–orbit coupling a gap in r²SCAN is usually too narrow, so it needn't be nearer the real one than the gap without."], "values": {"filled_shells": {"Bi 6s": {"electrons_per_atom": 1.7, "centre_eV": -7.92, "lower_mark_eV": -10.2, "upper_mark_eV": -0.9}, "Bi 6p": {"electrons_per_atom": 1.4, "centre_eV": -3.53, "lower_mark_eV": -6.7, "upper_mark_eV": -0.9}, "P 3p": {"electrons_per_atom": 1.0, "centre_eV": -5.23, "lower_mark_eV": -6.1, "upper_mark_eV": -3.3}, "O 2p": {"electrons_per_atom": 5.1, "centre_eV": -2.78, "lower_mark_eV": -6.2, "upper_mark_eV": -0.9}}, "shares_within_0.3_eV_of_the_valence_band_top_percent": {"O 2p": 71, "Bi 6s": 17, "Bi 6p": 9, "Ca 3d": 1, "the rest": 2}, "shares_within_0.3_eV_of_the_conduction_band_bottom_percent": {"Bi 6p": 60, "O 2p": 15, "Bi 6s": 6, "Ca 3d": 3, "P 3p": 2, "the rest": 14}, "shares_of_the_highest_filled_state_percent": {"O 2p": 65, "Bi 6s": 20, "Bi 6p": 12, "the rest": 2}, "shares_of_the_lowest_empty_state_percent": {"Bi 6p": 63, "O 2p": 13, "Bi 6s": 5, "P 3p": 2, "Ca 3d": 2, "the rest": 16}}, "structure": {"cell": {"a": 5.569, "b": 6.676, "c": 6.923, "alpha": 106.25, "beta": 108.14, "gamma": 101.09}, "sites": [["Ca", "2i", 0.1677, 0.1047, 0.3208], ["Bi", "2i", 0.3918, 0.7286, 0.9488], ["P", "2i", 0.2009, 0.6671, 0.3808], ["O", "2i", 0.0202, 0.2307, 0.6075], ["O", "2i", 0.0869, 0.4234, 0.2302], ["O", "2i", 0.2484, 0.9991, 0.9628], ["O", "2i", 0.3775, 0.8036, 0.2984], ["O", "2i", 0.39, 0.6886, 0.6078]], "relaxed_in": "r²SCAN", "starting_structure": "a guess, made by putting other elements into another crystal's structure, and relaxing or resizing it with learned potentials"}, "ground_state": {"method": "r²SCAN", "program": "our DFT code", "energy_above_hull_meV_per_atom": 0, "magnetic_order": "none"}, "notes_on_the_results": {"notes": ["The remaining notes are on the crystal's structure and ground state.", "Without spin–orbit coupling, a wide gap in r²SCAN of an oxide of Bi is typically within about 10% of the measured edge of absorption."]}, "run_times": {"this_property": ["Our DFT code, r²SCAN single point with density of states, 2 runs (16 atoms, 80 k-points, 891-point k-mesh for the density of states): 33 to 41 s each on 16 vCPUs (AMD EPYC).", "Of these, the runs added for the analysis of the shells (methods run: r²SCAN) used 8.8 vCPU-minutes.", "Of these, the runs added for the analysis of the band edges (methods run: r²SCAN) used 11 vCPU-minutes.", "A calculation may also rest on runs that weren't added for it."]}}